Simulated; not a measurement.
{"series": "Adsorption of AlMe3 on H-ended Si, beyond DFT", "what_changes": "the face", "about": "These values are gathered from the members' own records, and the series may have further members that aren't given here. A pair of members is compared in the methods that have both. The methods disagree on it if two put it in opposite orders, each by more than any stated margin, and it's otherwise too close to tell if one is within that margin. Signs are counted likewise. A percentage is null where the mean size is within the margin. Agreement between methods doesn't show that they're right.", "quantities": [{"quantity": "adsorption energy, in eV", "methods_and_checks": ["Plane-wave PAW DFT, with one adsorbate in a periodic slab's cell. A learned potential proposed the poses, r²SCAN+rVV10 relaxed the best, and the other functionals took its lowest structure, which they relaxed again on metals and left as it was elsewhere, so another form may be lower in them. Each value is for the lowest structure found in which the adsorbate stays whole, counted from the clean slab and the free adsorbate, and is negative for binding. A member that reacted in every start, or in effect in its lowest structure, is missing. Reactions weren't searched for and no barrier was calculated, so a member with no remark on a lower product may be only metastable too. Members can also differ in their cell, as each one's coverage shows, and unlike surfaces in their slab's thickness and in how fully they're ended. The methods beyond DFT are single points on r²SCAN+rVV10's structures. The RPA takes the whole slab and PBEsol's orbitals, and rSE adds renormalised single excitations. A CCSD(T)-corrected value is RPA+rSE's on the slab, or failing that r²SCAN+rVV10's, plus CCSD(T)'s difference from it on a capped cluster."], "members": [{"member": "Si(100)-(2×1), with one H on each dimer atom", "note": "0.8 per nm²; Al partly bonded to the surface's H at 2.00 Å; counted from the monomer, though its vapour can be largely dimers; in r²SCAN+rVV10 its class is unchecked against measurements; in CCSD(T) its class is unchecked against measurements", "CCSD(T)-corrected": -0.49, "RPA+rSE": -0.53, "RPA": -0.38, "r²SCAN+rVV10": -0.51, "rev-vdW-DF2": -0.49, "RPBE-D3": -0.44, "HSE06-D3": -0.64, "ωB97M-V": -0.58}, {"member": "Si(110), with one H on each top Si atom", "note": "0.8 per nm²; Al partly bonded to the surface's H at 2.15 Å; counted from the monomer, though its vapour can be largely dimers; in r²SCAN+rVV10 its class is unchecked against measurements; in CCSD(T) its class is unchecked against measurements", "CCSD(T)-corrected": -0.41, "RPA+rSE": -0.44, "RPA": -0.31, "r²SCAN+rVV10": -0.45, "rev-vdW-DF2": -0.44, "RPBE-D3": -0.41, "HSE06-D3": -0.55, "ωB97M-V": -0.5}, {"member": "Si(111), with one H on each top Si atom", "note": "0.9 per nm²; Al partly bonded to the surface's H at 2.08 Å; counted from the monomer, though its vapour can be largely dimers; in r²SCAN+rVV10 its class is unchecked against measurements; in CCSD(T) its class is unchecked against measurements", "CCSD(T)-corrected": -0.38, "RPA+rSE": -0.41, "RPA": -0.3, "r²SCAN+rVV10": -0.4, "rev-vdW-DF2": -0.42, "RPBE-D3": -0.41, "HSE06-D3": -0.55, "ωB97M-V": -0.45}], "agreement": {"margin": 0.05, "all methods": {"on_each_member's_sign": {"agree": 3, "disagree": 0}, "on_each_pair's_order": {"agree": 0, "disagree": 0, "too_close_to_tell": 3}}, "RPA+rSE against CCSD(T)-corrected": {"on_each_member's_sign": {"agree": 3, "disagree": 0}, "on_each_pair's_order": {"agree": 2, "disagree": 0, "too_close_to_tell": 1}, "mean_difference": -0.0333, "mean_absolute_difference_as_percent_of_the_mean_size": 7.8, "mean_absolute_difference_in_changes_between_members_as_percent_of_their_mean_size": 9.1}, "RPA against CCSD(T)-corrected": {"on_each_member's_sign": {"agree": 3, "disagree": 0}, "on_each_pair's_order": {"agree": 2, "disagree": 0, "too_close_to_tell": 1}, "mean_difference": 0.0967, "mean_absolute_difference_as_percent_of_the_mean_size": 22.7, "mean_absolute_difference_in_changes_between_members_as_percent_of_their_mean_size": 27.3}, "r²SCAN+rVV10 against CCSD(T)-corrected": {"on_each_member's_sign": {"agree": 3, "disagree": 0}, "on_each_pair's_order": {"agree": 2, "disagree": 0, "too_close_to_tell": 1}, "mean_difference": -0.0267, "mean_absolute_difference_as_percent_of_the_mean_size": 6.3, "mean_absolute_difference_in_changes_between_members_as_percent_of_their_mean_size": 18.2}, "rev-vdW-DF2 against CCSD(T)-corrected": {"on_each_member's_sign": {"agree": 3, "disagree": 0}, "on_each_pair's_order": {"agree": 1, "disagree": 0, "too_close_to_tell": 2}, "mean_difference": -0.0233, "mean_absolute_difference_as_percent_of_the_mean_size": 5.5, "mean_absolute_difference_in_changes_between_members_as_percent_of_their_mean_size": 36.4}, "RPBE-D3 against CCSD(T)-corrected": {"on_each_member's_sign": {"agree": 3, "disagree": 0}, "on_each_pair's_order": {"agree": 0, "disagree": 0, "too_close_to_tell": 3}, "mean_difference": 0.00667, "mean_absolute_difference_as_percent_of_the_mean_size": 6.2, "mean_absolute_difference_in_changes_between_members_as_percent_of_their_mean_size": 72.7}, "HSE06-D3 against CCSD(T)-corrected": {"on_each_member's_sign": {"agree": 3, "disagree": 0}, "on_each_pair's_order": {"agree": 2, "disagree": 0, "too_close_to_tell": 1}, "mean_difference": -0.153, "mean_absolute_difference_as_percent_of_the_mean_size": 35.9, "mean_absolute_difference_in_changes_between_members_as_percent_of_their_mean_size": 27.3}, "ωB97M-V against CCSD(T)-corrected": {"on_each_member's_sign": {"agree": 3, "disagree": 0}, "on_each_pair's_order": {"agree": 2, "disagree": 0, "too_close_to_tell": 1}, "mean_difference": -0.0833, "mean_absolute_difference_as_percent_of_the_mean_size": 19.5, "mean_absolute_difference_in_changes_between_members_as_percent_of_their_mean_size": 18.2}}}]}